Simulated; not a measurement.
{"series": "Diffusion of Si along the Σ3 (112)[1-10] symmetric tilt boundary of metals", "what_changes": "the host", "about": "These values are gathered from the members' own records, and the series may have further members that aren't given here. A pair of members is compared in the methods that have both. The methods disagree on it if two put it in opposite orders, each by more than any stated margin, and it's otherwise too close to tell if one is within that margin. Signs are counted likewise. A percentage is null where the mean size is within the margin. Agreement between methods doesn't show that they're right.", "quantities": [{"quantity": "activation energy in the easiest direction, in eV", "methods_and_checks": ["r²SCAN forms and saddles in the DFT code, from a learned potential's search, with the other methods as single points on those structures, scaled to their own lattices. They're at 0 K, with one defect in a small periodic cell. Each activation energy counts from the lowest state in its own cell, so a boundary that binds the mover can have a higher one than the crystal and still carry more. H, B, C, N and O were made to travel only as interstitials. This sort missed its lab check, of activation energies in metals. Differences between guests in one metal were off by 0.41 eV, or 148% of their measured size. Differences between metals' self-diffusion were off by 0.50 eV, or 54% of their measured size. Most guests' measurements are of the triple product, which includes segregation, and were compared with the route's top over the guest in the perfect crystal. The median of three of our higher-energy boundaries stood for a polycrystal. Each was taken in its easiest direction, though a real polycrystal needs the harder ones too."], "members": [{"member": "Al (fcc)", "r²SCAN": 0.86, "PBEsol": 0.75, "RPBE": 0.65}, {"member": "Cu (fcc)", "r²SCAN": 1.28, "PBEsol": 1.34, "RPBE": 1.12}, {"member": "Mo (bcc)", "r²SCAN": 3.91, "PBEsol": 3.82, "RPBE": 3.54}, {"member": "Rh (fcc)", "r²SCAN": 1.78, "PBEsol": 1.94, "RPBE": 1.55}, {"member": "Ta (bcc)", "note": "For Si in place of Ta, with one Ta vacancy, at the boundary: at its highest point in either direction the two sides have sheared by 0.6 Å, which one defect couldn't do to a wide boundary, so that barrier may depend on the cell's width.", "r²SCAN": 3.06, "PBEsol": 3.2, "RPBE": 2.9}, {"member": "W (bcc)", "r²SCAN": 4.81, "PBEsol": 4.63, "RPBE": 4.36}, {"member": "Ir (fcc)", "r²SCAN": 2.36, "PBEsol": 2.49, "RPBE": 2.1}], "agreement": {"margin": 0.05, "all methods": {"on_each_member's_sign": {"agree": 7, "disagree": 0}, "on_each_pair's_order": {"agree": 21, "disagree": 0}}, "PBEsol against r²SCAN": {"on_each_member's_sign": {"agree": 7, "disagree": 0}, "on_each_pair's_order": {"agree": 21, "disagree": 0}, "mean_difference": 0.0157, "mean_absolute_difference_as_percent_of_the_mean_size": 4.8, "mean_absolute_difference_in_changes_between_members_as_percent_of_their_mean_size": 9.5}, "RPBE against r²SCAN": {"on_each_member's_sign": {"agree": 7, "disagree": 0}, "on_each_pair's_order": {"agree": 21, "disagree": 0}, "mean_difference": -0.263, "mean_absolute_difference_as_percent_of_the_mean_size": 10.2, "mean_absolute_difference_in_changes_between_members_as_percent_of_their_mean_size": 7.3}}}, {"quantity": "segregation energy of the lowest state, in eV (negative where it's bound)", "methods_and_checks": ["r²SCAN forms and saddles in the DFT code, from a learned potential's search, with the other methods as single points on those structures, scaled to their own lattices. They're at 0 K, with one defect in a small periodic cell. Each activation energy counts from the lowest state in its own cell, so a boundary that binds the mover can have a higher one than the crystal and still carry more. H, B, C, N and O were made to travel only as interstitials. This sort missed its lab check, of activation energies in metals. Differences between guests in one metal were off by 0.41 eV, or 148% of their measured size. Differences between metals' self-diffusion were off by 0.50 eV, or 54% of their measured size. Most guests' measurements are of the triple product, which includes segregation, and were compared with the route's top over the guest in the perfect crystal. The median of three of our higher-energy boundaries stood for a polycrystal. Each was taken in its easiest direction, though a real polycrystal needs the harder ones too."], "members": [{"member": "Al (fcc)", "r²SCAN": -0.21, "PBEsol": -0.16, "RPBE": -0.16}, {"member": "Cu (fcc)", "r²SCAN": -0.16, "PBEsol": -0.15, "RPBE": -0.16}, {"member": "Mo (bcc)", "r²SCAN": -0.19, "PBEsol": -0.15, "RPBE": -0.18}, {"member": "Rh (fcc)", "r²SCAN": -0.41, "PBEsol": -0.42, "RPBE": -0.4}, {"member": "Ta (bcc)", "note": "For Si in place of Ta, with one Ta vacancy, at the boundary: at its highest point in either direction the two sides have sheared by 0.6 Å, which one defect couldn't do to a wide boundary, so that barrier may depend on the cell's width.", "r²SCAN": -0.22, "PBEsol": -0.22, "RPBE": -0.22}, {"member": "W (bcc)", "r²SCAN": -0.41, "PBEsol": -0.33, "RPBE": -0.36}, {"member": "Ir (fcc)", "r²SCAN": -0.5, "PBEsol": -0.5, "RPBE": -0.48}], "agreement": {"margin": 0.05, "all methods": {"on_each_member's_sign": {"agree": 7, "disagree": 0}, "on_each_pair's_order": {"agree": 15, "disagree": 0, "too_close_to_tell": 6}}, "PBEsol against r²SCAN": {"on_each_member's_sign": {"agree": 7, "disagree": 0}, "on_each_pair's_order": {"agree": 15, "disagree": 0, "too_close_to_tell": 6}, "mean_difference": 0.0243, "mean_absolute_difference_as_percent_of_the_mean_size": 9.0, "mean_absolute_difference_in_changes_between_members_as_percent_of_their_mean_size": 24.7}, "RPBE against r²SCAN": {"on_each_member's_sign": {"agree": 7, "disagree": 0}, "on_each_pair's_order": {"agree": 15, "disagree": 0, "too_close_to_tell": 6}, "mean_difference": 0.02, "mean_absolute_difference_as_percent_of_the_mean_size": 6.7, "mean_absolute_difference_in_changes_between_members_as_percent_of_their_mean_size": 15.7}}}, {"quantity": "activation energy in the easiest direction less the perfect crystal's, in eV", "methods_and_checks": ["r²SCAN forms and saddles in the DFT code, from a learned potential's search, with the other methods as single points on those structures, scaled to their own lattices. They're at 0 K, with one defect in a small periodic cell. Each activation energy counts from the lowest state in its own cell, so a boundary that binds the mover can have a higher one than the crystal and still carry more. H, B, C, N and O were made to travel only as interstitials. This sort missed its lab check, of activation energies in metals. Differences between guests in one metal were off by 0.41 eV, or 148% of their measured size. Differences between metals' self-diffusion were off by 0.50 eV, or 54% of their measured size. Most guests' measurements are of the triple product, which includes segregation, and were compared with the route's top over the guest in the perfect crystal. The median of three of our higher-energy boundaries stood for a polycrystal. Each was taken in its easiest direction, though a real polycrystal needs the harder ones too."], "members": [{"member": "Al (fcc)", "r²SCAN": -0.49, "PBEsol": -0.53, "RPBE": -0.46}, {"member": "Cu (fcc)", "r²SCAN": -0.54, "PBEsol": -0.52, "RPBE": -0.44}, {"member": "Mo (bcc)", "r²SCAN": -0.33, "PBEsol": -0.26, "RPBE": -0.24}, {"member": "Rh (fcc)", "r²SCAN": -1.08, "PBEsol": -1.3, "RPBE": -1.07}, {"member": "Ta (bcc)", "note": "For Si in place of Ta, with one Ta vacancy, at the boundary: at its highest point in either direction the two sides have sheared by 0.6 Å, which one defect couldn't do to a wide boundary, so that barrier may depend on the cell's width.", "r²SCAN": -0.23, "PBEsol": -0.2, "RPBE": -0.23}, {"member": "W (bcc)", "r²SCAN": -0.44, "PBEsol": -0.34, "RPBE": -0.33}, {"member": "Ir (fcc)", "r²SCAN": -0.85, "PBEsol": -1.11, "RPBE": -0.88}], "agreement": {"margin": 0.05, "all methods": {"on_each_member's_sign": {"agree": 7, "disagree": 0}, "on_each_pair's_order": {"agree": 18, "disagree": 0, "too_close_to_tell": 3}}, "PBEsol against r²SCAN": {"on_each_member's_sign": {"agree": 7, "disagree": 0}, "on_each_pair's_order": {"agree": 19, "disagree": 0, "too_close_to_tell": 2}, "mean_difference": -0.0429, "mean_absolute_difference_as_percent_of_the_mean_size": 18.7, "mean_absolute_difference_in_changes_between_members_as_percent_of_their_mean_size": 46.9}, "RPBE against r²SCAN": {"on_each_member's_sign": {"agree": 7, "disagree": 0}, "on_each_pair's_order": {"agree": 18, "disagree": 0, "too_close_to_tell": 3}, "mean_difference": 0.0443, "mean_absolute_difference_as_percent_of_the_mean_size": 9.3, "mean_absolute_difference_in_changes_between_members_as_percent_of_their_mean_size": 19.0}}}, {"quantity": "activation energy of that mover's dilute flux in the easiest direction less the perfect crystal's, in eV (with the segregation energy counted)", "methods_and_checks": ["r²SCAN forms and saddles in the DFT code, from a learned potential's search, with the other methods as single points on those structures, scaled to their own lattices. They're at 0 K, with one defect in a small periodic cell. Each activation energy counts from the lowest state in its own cell, so a boundary that binds the mover can have a higher one than the crystal and still carry more. H, B, C, N and O were made to travel only as interstitials. This sort missed its lab check, of activation energies in metals. Differences between guests in one metal were off by 0.41 eV, or 148% of their measured size. Differences between metals' self-diffusion were off by 0.50 eV, or 54% of their measured size. Most guests' measurements are of the triple product, which includes segregation, and were compared with the route's top over the guest in the perfect crystal. The median of three of our higher-energy boundaries stood for a polycrystal. Each was taken in its easiest direction, though a real polycrystal needs the harder ones too."], "members": [{"member": "Al (fcc)", "r²SCAN": -0.7, "PBEsol": -0.69, "RPBE": -0.61}, {"member": "Cu (fcc)", "r²SCAN": -0.69, "PBEsol": -0.67, "RPBE": -0.59}, {"member": "Mo (bcc)", "r²SCAN": -0.52, "PBEsol": -0.4, "RPBE": -0.42}, {"member": "Rh (fcc)", "r²SCAN": -1.49, "PBEsol": -1.72, "RPBE": -1.47}, {"member": "Ta (bcc)", "note": "For Si in place of Ta, with one Ta vacancy, at the boundary: at its highest point in either direction the two sides have sheared by 0.6 Å, which one defect couldn't do to a wide boundary, so that barrier may depend on the cell's width.", "r²SCAN": -0.45, "PBEsol": -0.42, "RPBE": -0.45}, {"member": "W (bcc)", "r²SCAN": -0.86, "PBEsol": -0.68, "RPBE": -0.69}, {"member": "Ir (fcc)", "r²SCAN": -1.35, "PBEsol": -1.61, "RPBE": -1.36}], "agreement": {"margin": 0.05, "all methods": {"on_each_member's_sign": {"agree": 7, "disagree": 0}, "on_each_pair's_order": {"agree": 17, "disagree": 0, "too_close_to_tell": 4}}, "PBEsol against r²SCAN": {"on_each_member's_sign": {"agree": 7, "disagree": 0}, "on_each_pair's_order": {"agree": 17, "disagree": 0, "too_close_to_tell": 4}, "mean_difference": -0.0186, "mean_absolute_difference_as_percent_of_the_mean_size": 14.0, "mean_absolute_difference_in_changes_between_members_as_percent_of_their_mean_size": 41.2}, "RPBE against r²SCAN": {"on_each_member's_sign": {"agree": 7, "disagree": 0}, "on_each_pair's_order": {"agree": 19, "disagree": 0, "too_close_to_tell": 2}, "mean_difference": 0.0671, "mean_absolute_difference_as_percent_of_the_mean_size": 8.1, "mean_absolute_difference_in_changes_between_members_as_percent_of_their_mean_size": 16.6}}}]}